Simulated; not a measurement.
{"formula": "FeNbS5", "space_group": "P2_1/m", "property": "orbital make-up of the electronic states", "method": {"name": "r²SCAN+rVV10, with Löwdin's projections of the states", "program": "our DFT code", "known_error": "In our tests on 61 crystals, our DFT code and VASP agreed within 0.05 eV on a centre and 1 point on a share nine times in ten, but another choice of orbitals often changes a share by 10 to 60% of itself, and typically moves a centre by 0.1 eV, or by 0.3 for an early metal's d and 0.7 for a metal's p."}, "notes": ["Our DFT code projects the states on free atoms' orbitals, made orthogonal by Löwdin's method, and our own script averages over energy, so counts and shares are approximate.", "A shell's centre is the mean energy of the middle 80% of its filled states, over all its element's atoms, and its marks are the means around their 10% and 90% points. Its count includes its share of the bonds, so a formally empty shell has one too.", "Energies are from the Fermi level, and states are counted down to −12 eV, or −17 for Nb 4d and S 3p. A shell may have gaps between its marks, so its centre is a mean and needn't be a level. Weight in a distant band can pull a mark far out, and the centre too.", "Densities of states are of both spins, and are converged to about 5%, except beside narrow peaks and in dips. Those at the Fermi level are averaged over about 0.1 eV, so beside a steep edge they take in its tail.", "The rest of the states lies in shells that aren't named, such as most elements' outer s, or in no orbital, as between the atoms. Most metals' empty p shells aren't projected on, so their neighbours' counts and shares take in part of that weight.", "The remaining notes are on the crystal's structure and ground state.", "Without a U, r²SCAN+rVV10 can turn an insulating sulfide or selenide with moments into a metal, as r²SCAN did GaV₄S₈ in our tests, though most such metals had no gap in HSE06 either.", "r²SCAN+rVV10 can give a metal moments that are too large, or that the real one lacks, and can choose the wrong order."], "values": {"filled_shells": {"Fe 3d": {"electrons_per_atom": 6.2, "centre_eV": -4.14, "lower_mark_eV": -5.5, "upper_mark_eV": -1.3}, "Nb 4d": {"electrons_per_atom": 3.9, "centre_eV": null, "lower_mark_eV": null, "upper_mark_eV": -1.2}, "S 3p": {"electrons_per_atom": 4.4, "centre_eV": -3.67, "lower_mark_eV": -6.3, "upper_mark_eV": -1.2}}, "states_at_the_fermi_level_per_eV_per_atom": 0.21, "mean_states_per_eV_per_atom_in_ranges_from_the_fermi_level": {"−1.5 to 0 eV": 0.4, "−0.3 to 0 eV": 0.41, "0 to 0.3 eV": 0.14, "0 to 1.5 eV": 0.43}, "shares_at_the_fermi_level_percent": {"S 3p": 47, "Nb 4d": 34, "Fe 3d": 15, "the rest": 5}, "states_at_the_fermi_level_per_eV_per_atom_of_its_element": {"Fe 3d": 0.21, "Nb 4d": 0.5, "S 3p": 0.14}}, "structure": {"cell": {"a": 8.706, "b": 3.371, "c": 10.166, "beta": 116.69}, "sites": [["Fe", "2e", 0.0731, 0.25, 0.4137], ["Nb", "2e", 0.7751, 0.25, 0.8599], ["S", "2e", 0.0094, 0.25, 0.1301], ["S", "2e", 0.1426, 0.25, 0.6568], ["S", "2e", 0.3454, 0.25, 0.0257], ["S", "2e", 0.4648, 0.25, 0.2529], ["S", "2e", 0.733, 0.25, 0.5918]], "relaxed_in": "r²SCAN+rVV10", "starting_structure": "a guess, made by putting other elements into a known structure and scaling its cell"}, "ground_state": {"method": "r²SCAN+rVV10", "program": "our DFT code", "energy_above_hull_meV_per_atom": 84, "magnetic_order": "antiferromagnetic"}, "notes_on_the_results": {"notes": ["Part of Nb 4d lies far down, among the s bands, which pull its lower mark down to −10.7 eV, and can pull its centre too, which comes out at −4.12 eV, so neither is given as a value.", "Within 1.5 eV of the Fermi level the density of states, per eV and atom and averaged over about 0.1 eV, is highest (0.83) at +0.80 eV. Within 1.5 eV of the Fermi level it is lowest (0.12) at +0.20 eV."]}, "run_times": {"this_property": ["Our DFT code, r²SCAN+rVV10 single point with density of states (28 atoms, 132 k-points, 608-point k-mesh for the density of states, spin-polarised): 3.1 min on 16 vCPUs (AMD EPYC)."]}}